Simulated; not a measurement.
{"formula": "Ca9Al4", "space_group": "I4/m", "property": "orbital make-up of the electronic states", "method": {"name": "r²SCAN, with Löwdin's projections of the states", "program": "our DFT code", "known_error": "In our tests on 61 crystals, our DFT code and VASP agreed within 0.05 eV on a centre and 1 point on a share nine times in ten, but another choice of orbitals often changes a share by 10 to 60% of itself, and typically moves a centre by 0.1 eV, or by 0.3 for an early metal's d and 0.7 for a metal's p."}, "notes": ["Our DFT code projects the states on free atoms' orbitals, made orthogonal by Löwdin's method, and our own script averages over energy, so counts and shares are approximate.", "A shell's centre is the mean energy of the middle 80% of its filled states, over all its element's atoms, and its marks are the means around their 10% and 90% points. Its count includes its share of the bonds, so a formally empty shell has one too.", "Energies are from the Fermi level, and states are counted down to −17 eV. A shell may have gaps between its marks, so its centre is a mean and needn't be a level. Weight in a distant band can pull a mark far out, and the centre too.", "Densities of states are of both spins, and are converged to about 5%, except beside narrow peaks and in dips. Those at the Fermi level are averaged over about 0.1 eV, so beside a steep edge they take in its tail.", "The rest of the states lies in shells that aren't named, such as most elements' outer s, or in no orbital, as between the atoms. Most metals' empty p shells aren't projected on, so their neighbours' counts and shares take in part of that weight.", "The empty d shell of Ca is projected on for the shares, and not for the counts.", "The d shell of Ca is wide enough to take in part of the neighbours' states, so its weight at the Fermi level can be too high."], "caution": "The crystal's structure or ground state is in some doubt; see the notes after the results.", "structure": {"cell": {"a": 12.413, "c": 5.323}, "sites": [["Ca", "2a", 0, 0, 0], ["Ca", "8h", 0.1129, 0.3793, 0], ["Ca", "8h", 0.3115, 0.6045, 0], ["Al", "8h", 0.0989, 0.7629, 0]], "relaxed_in": "r²SCAN", "starting_structure": "a guess, made by putting other elements into a structure that a learned potential had relaxed, and scaling its cell"}, "values": {"filled_shells": {"Al 3p": {"electrons_per_atom": 3.5, "centre_eV": -0.98, "lower_mark_eV": -2.2, "upper_mark_eV": -0.2}}, "states_at_the_fermi_level_per_eV_per_atom": 0.78, "mean_states_per_eV_per_atom_in_ranges_from_the_fermi_level": {"−1.5 to 0 eV": 0.77, "−0.3 to 0 eV": 1.03, "0 to 0.3 eV": 0.53, "0 to 1.5 eV": 0.63}, "shares_at_the_fermi_level_percent": {"Al 3p": 46, "Ca 3d": 46, "the rest": 8}, "states_at_the_fermi_level_per_eV_per_atom_of_its_element": {"Ca 3d": 0.52, "Al 3p": 1.16}}, "ground_state": {"method": "r²SCAN", "program": "our DFT code", "energy_above_hull_meV_per_atom": 37, "magnetic_order": "antiferromagnetic"}, "notes_on_the_results": {"notes": ["Within 1.5 eV of the Fermi level the density of states, per eV and atom and averaged over about 0.1 eV, is highest (1.17) at the upper end of that range. Within 1.5 eV of the Fermi level it is lowest (0.25) at +0.50 eV.", "The remaining notes are on the crystal's structure and ground state.", "Only some starts reach its moments, and DFT often gives such a metal moments that the real one lacks, so this one's may not be real."]}, "run_times": {"this_property": ["Our DFT code, r²SCAN single point with density of states, 4 runs (26 atoms, 63 k-points, 468-point k-mesh for the density of states, spin-polarised): 3.0 to 4.1 min each on 16 vCPUs (AMD EPYC), summing to 14 min.", "Of these, the runs added for the analysis of the shells (methods run: r²SCAN) used 1.9 vCPU-hours.", "Of these, the runs added for the analysis of the Fermi level (methods run: r²SCAN) used 1.9 vCPU-hours.", "A calculation may also rest on runs that weren't added for it."]}}